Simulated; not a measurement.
{"formula": "Zr8Pd3Au", "space_group": "P4/mmm", "property": "Bader charges", "method": {"name": "r²SCAN, with Bader's analysis of the density", "program": "our DFT code", "known_error": "In our tests on over 100 crystals, our DFT code's and VASP's mean charges of an element differed by 0.01 e in the median, and by about 0.3 e at most, in perchlorates, where our DFT code's match a calculation with all the electrons."}, "notes": ["A Bader charge is not an oxidation state: in a salt it's usually smaller, and in an alloy it also counts how the atoms share the space.", "Our own script averages the atoms' charges, and gives any maximum of the density on a bond between two like atoms of a non-metal or metalloid to those atoms.", "Electrons between the atoms, as in an electride, count as an atom's unless the density has a maximum there.", "The values leave out spin–orbit coupling."], "caution": "Some of these results are doubtful; see the notes after them.", "structure": {"cell": {"a": 3.325, "c": 22.032}, "sites": [["Zr", "2g", 0, 0, 0.1689], ["Zr", "2g", 0, 0, 0.3231], ["Zr", "2h", 0.5, 0.5, 0.0771], ["Zr", "2h", 0.5, 0.5, 0.4164], ["Pd", "1a", 0, 0, 0], ["Pd", "2h", 0.5, 0.5, 0.2466], ["Au", "1b", 0, 0, 0.5]], "relaxed_in": "r²SCAN", "starting_structure": "a guess, made by putting other elements into another crystal's structure, and relaxing or resizing it with learned potentials"}, "values": {"mean_charges_e": {"Zr": null, "Pd": -1.55, "Au": -1.5}, "mean_basin_volumes_Å3": {"Zr": 17.8, "Pd": 23.5, "Au": 25.7}, "electrons_outside_the_atoms_per_formula_unit": null}, "ground_state": {"method": "r²SCAN", "program": "our DFT code", "energy_above_hull_meV_per_atom": 2, "magnetic_order": "none"}, "notes_on_the_results": {"notes": ["The density has maxima away from the nuclei, whose 1.03 electrons per formula unit belong to no atom.", "Some are so faint that a small change of the density could remove them. Zr has +0.90 e with them and about +0.77 without, so its charge is not settled.", "The basins leave out 2% of the cell, where the density is under 0.001 electrons per bohr³ or belongs to no atom."]}, "run_times": {"this_property": ["Our DFT code, r²SCAN single point with Bader charges (12 atoms, 484 k-points): 55 s on 4 vCPUs (AMD EPYC)."]}}